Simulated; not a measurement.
{"material": "I4/mmm RbAgO(101) on C2/c Nb₂O₅(100)", "family": "junctions of semiconductors and insulators", "design": {"substrate": "Nb2O5", "film": "RbAgO", "fit": 1}, "method": "One abrupt interface between two stoichiometric slabs in vacuum, at 0 K, with the film strained to the substrate. Indices are on the axes of each space group's standard setting. Each crystal was relaxed beforehand in r²SCAN+rVV10 in VASP. The learned potential PET-MAD ranked its faces and endings, and with D3 chose the arrangement, and but for magnetic metals and some other magnets set the film's thinning and inner displacements and each slab's far face, which DFT holds as they are. r²SCAN+rVV10 in our DFT code (PAW, 480 eV, dipole correction) relaxed up to 6 Å on each side of the interface, and the same atoms of each slab alone, for up to three pairs of endings. The values are those of the pair with the highest work of separation less the cost of its two cuts, which is the potential's less what the bare slabs gain in DFT. Band edges are those of the unstrained bulk crystals in HSE06, plus any spin–orbit shift from r²SCAN in VASP, lined up by the atoms' potentials in each slab's middle, and followed to the interface along any field there.", "check_against_measurements": {"summary": "The valence offsets were compared with published measurements on 103 pairs, whatever face was measured, and the conduction offsets on 40, many of them derived from measured gaps. They were 0.91 and 0.93 eV off (root mean square). Half of the valence offsets were within 0.38 eV, but 19 missed by over 1 eV, and the worst by 3.9 eV. Sorted afterwards, those with a face that is said to be made neutral by a partly filled plane, or with a warning of a field, did no better than predicting no change, and those with a gap of over 6 eV were about 1.2 eV off. The work and the dipole are unchecked. About a fifth of the library was added after this comparison: most of its magnets, ordered alloys and semimetals, every crystal of over 24 atoms, and those with Pr, Nd or a noble gas.", "properties": {"valence offset": {"bar": "missed, with a mean error in a change of 0.92 eV, against a bar of 0.35 and 1.76 for predicting no change", "least_change_taken_as_resolved": "0.95 eV"}, "conduction offset": {"bar": "missed, with a mean error in a change of 0.70 eV, against a bar of 0.35 and 1.42 for predicting no change", "least_change_taken_as_resolved": "0.95 eV"}}}, "known_limit": "Our DFT code often warns that a k-mesh, which is shifted off Γ, lacks the crystal's symmetry. For 107 bulk crystals with that warning, the HSE06 gaps were within 0.1 eV of VASP's. Its effect on the slabs is untested.", "warnings": ["Nothing tests how far the two crystals would react in time, or whether this interface could be grown. Other faces, endings or oxygen contents can give very different values."], "caution": "Some of these results are doubtful; see the notes after them.", "substrate": {"formula": "Nb2O5", "space_group": "C2/c", "lattice_lengths_A": [12.77, 4.868, 5.545], "face": "(100)", "cells_in_the_ending": 1, "outer_planes_before_relaxing": "O₂, Nb₂ at 0.8 Å, O₂ at 1.2 Å, O₂ at 2.5 Å", "on_the_relaxed_bare_face": "each element's outermost atom lies at a depth of 0.0 Å for O and 0.8 Å for Nb", "hse06_gap_eV": 4.11, "r2scan_rvv10_gap_without_spin_orbit_coupling_eV": 3.09, "spin_orbit_coupling_included": true, "bare_ionisation_energy_eV": 8.87, "bare_electron_affinity_eV": 4.77}, "film": {"formula": "RbAgO", "space_group": "I4/mmm", "lattice_lengths_A": [9.968, 9.968, 5.746], "face": "(101)", "cells_in_the_ending": 1, "outer_planes_before_relaxing": "Rb, O at 1.0 Å, RbAg₂ at 1.7 Å, O₂ at 2.5 Å (the cut goes through a plane of Rb₂, and leaves it partly filled, with Rb)", "on_the_relaxed_bare_face": "each element's outermost atom lies at a depth of 0.0 Å for Rb, 1.0 Å for O and 1.6 Å for Ag", "note": "The lattice lengths are the unstrained crystal's, and the bare levels the strained film's.", "hse06_gap_eV": 2.88, "r2scan_rvv10_gap_without_spin_orbit_coupling_eV": 1.83, "spin_orbit_coupling_included": true, "bare_ionisation_energy_eV": 3.49, "bare_electron_affinity_eV": 0.61}, "fit": "1 cell of RbAgO(101) on 2 of Nb₂O₅(100), with [11-1] along [011], in 54.0 Å² and 132 atoms; the film is strained by −2.3% and −3.6% in the plane and +3.0% along its normal", "values": {"valence_offset_eV": 3.18, "conduction_offset_eV": 1.96, "work_of_separation_J_per_m2": 0.35, "shortest_distance_across_A": 2.8, "interface_dipole_eV": -2.2, "alignment": "staggered (type II), with the lower conduction edge in Nb₂O₅ and the higher valence edge in RbAgO"}, "standard_errors": {}, "definitions": {"valence_offset_eV": "The film's valence edge less the substrate's.", "conduction_offset_eV": "The film's conduction edge less the substrate's.", "work_of_separation_J_per_m2": "The energy to part the interface into two relaxed slabs, with the film still strained.", "shortest_distance_across_A": "The shortest distance between an atom of the substrate and one of the film.", "interface_dipole_eV": "How far joining raises the film's levels against the substrate's, from where a common vacuum level puts them."}, "search": ["the learned potential PET-MAD, with D3's dispersion, relaxed 32 placings, and has a work of separation of 0.59 J/m² for this one", "Nb₂O₅ ends, before relaxing and in one cell of its face, in O₂, Nb₂ at 0.8 Å, O₂ at 1.2 Å, O₂ at 2.5 Å", "RbAgO ends, before relaxing and in one cell of its face, in Rb, O at 1.0 Å, RbAg₂ at 1.7 Å, O₂ at 2.5 Å (the cut goes through a plane of Rb₂, and leaves it partly filled, with Rb)"], "other_endings": [], "bonding": "shortest distance across 2.80 Å (Rb–O, the film's atom first); contacts within 1.17 times their covalent radii and 0.7 Å of both atoms' shortest: Rb–O 9.3 per nm² at 2.80–3.34 Å", "structure": {"cell_A": [[4.868, 5.545, 0.0], [-4.868, 5.545, 0.0], [0.0, 0.0, 53.76]], "symbols": "O O Nb Nb O O O O O O Nb Nb O O O O Nb Nb O O O O O O Nb Nb O O O O Nb Nb O O O O O O Nb Nb O O O O Nb Nb O O O O O O Nb Nb O O O O Nb Nb O O O O O O Nb Nb O O O O Nb Nb O O O O O O Nb Nb O O Rb O Rb Ag Ag O O Ag Ag Rb O Rb Rb O Rb Ag Ag O O Ag Ag Rb O Rb Rb O Rb Ag Ag O O Ag Ag Rb O Rb Rb O Rb Ag Ag O O Ag Ag Rb O Rb", "substrate_atoms": 84, "positions_from_the_learned_potential_A": [[0.14, 5.12, 7.01], [-0.14, 7.89, 7.0], [1.08, 3.54, 7.8], [-1.09, 6.31, 7.81], [-2.54, 7.67, 7.79], [2.54, 4.9, 7.79], [-0.51, 6.41, 9.6], [0.51, 3.64, 9.6], [-2.15, 8.32, 10.93], [2.15, 5.55, 10.93], [-1.18, 6.86, 11.33], [1.18, 4.09, 11.33], [-0.35, 10.52, 12.14], [0.35, 2.2, 12.14], [-2.08, 6.69, 13.23], [2.08, 3.91, 13.23], [3.61, 4.81, 14.05], [1.26, 2.03, 14.05], [-0.28, 8.89, 14.43], [0.28, 0.57, 14.43], [1.95, 2.5, 15.77], [2.92, 5.27, 15.77], [0.28, 4.43, 17.11], [-0.28, 7.2, 17.11], [1.26, 2.97, 17.49], [-1.26, 5.74, 17.49], [-2.79, 6.63, 18.31], [2.79, 3.86, 18.31], [0.35, 2.8, 19.41], [-0.35, 5.58, 19.41], [-3.68, 6.44, 20.18], [-1.2, 9.21, 20.18], [2.16, 4.99, 20.62], [-2.16, 7.76, 20.62], [-0.52, 9.64, 21.98], [0.47, 1.38, 21.92], [-2.37, 5.73, 23.64], [2.34, 2.92, 23.85], [-1.05, 9.7, 23.75], [1.04, 1.44, 23.69], [-0.08, 8.27, 24.64], [0.02, 5.53, 24.6], [0.14, 10.67, 7.01], [-0.14, 2.35, 7.0], [1.08, 9.08, 7.8], [3.78, 6.31, 7.81], [2.33, 7.67, 7.79], [-2.33, 4.9, 7.79], [-0.51, 0.87, 9.6], [0.51, 9.19, 9.6], [-2.15, 2.78, 10.93], [-2.72, 5.55, 10.93], [3.68, 6.86, 11.33], [1.18, 9.64, 11.33], [-0.35, 4.97, 12.14], [0.35, 7.74, 12.14], [2.79, 6.69, 13.23], [-2.79, 3.91, 13.23], [-1.26, 4.81, 14.05], [1.26, 7.58, 14.05], [-0.28, 3.34, 14.43], [0.28, 6.12, 14.43], [1.95, 8.04, 15.77], [-1.95, 5.27, 15.77], [0.28, 9.97, 17.11], [-0.28, 1.66, 17.11], [1.26, 8.51, 17.49], [3.61, 5.74, 17.49], [2.08, 6.63, 18.31], [-2.08, 3.86, 18.31], [0.35, 8.34, 19.42], [4.52, 5.57, 19.41], [1.2, 6.45, 20.19], [-1.19, 3.67, 20.18], [-2.72, 4.99, 20.61], [2.71, 7.77, 20.61], [-0.49, 4.17, 21.92], [0.52, 6.88, 21.97], [2.5, 5.67, 23.87], [-2.57, 2.95, 23.65], [-1.11, 4.26, 23.67], [1.13, 6.98, 23.72], [-0.15, 2.76, 24.47], [-4.77, 5.51, 24.53], [-1.72, 3.82, 46.76], [-0.31, 5.64, 45.73], [-0.24, 0.79, 45.07], [-1.75, 6.85, 44.97], [1.18, 6.83, 45.09], [1.67, 2.45, 44.13], [-2.21, 2.53, 44.37], [1.21, 9.26, 43.52], [3.13, 3.69, 43.44], [-0.23, 4.17, 43.27], [-0.25, 10.46, 42.72], [2.77, 6.7, 41.68], [-3.26, 6.68, 41.64], [-0.26, 2.9, 40.62], [-0.26, 9.28, 40.1], [-1.71, 4.12, 39.87], [1.19, 4.11, 39.85], [-3.16, 5.35, 39.13], [2.63, 5.33, 39.09], [1.18, 6.55, 38.34], [-1.72, 6.57, 38.36], [-0.26, 1.39, 38.12], [-0.27, 7.78, 37.6], [2.76, 3.95, 36.53], [-3.29, 3.96, 36.55], [4.61, 5.68, 35.49], [-0.26, 6.52, 34.97], [3.16, 6.9, 34.74], [-3.68, 6.88, 34.72], [1.71, 8.13, 34.0], [-2.24, 8.11, 33.96], [1.18, 3.79, 33.22], [-1.72, 3.81, 33.24], [-0.26, 9.72, 32.99], [-0.27, 5.01, 32.47], [-2.1, 6.77, 31.36], [1.56, 6.78, 31.35], [-0.29, 8.47, 30.27], [-0.24, 3.87, 29.86], [3.17, 4.22, 29.54], [1.21, 9.65, 29.54], [1.72, 5.48, 28.84], [-2.21, 5.4, 28.94], [-3.66, 6.61, 28.24], [3.16, 6.76, 28.17], [-0.35, 6.95, 27.6], [-0.17, 2.36, 27.63], [1.45, 4.02, 26.42]], "relaxed_positions_A": [[0.14, 5.12, 7.01], [-0.14, 7.89, 7.0], [1.08, 3.54, 7.8], [-1.09, 6.31, 7.81], [-2.54, 7.67, 7.79], [2.54, 4.9, 7.79], [-0.51, 6.41, 9.6], [0.51, 3.64, 9.6], [-2.15, 8.32, 10.93], [2.15, 5.55, 10.93], [-1.18, 6.86, 11.33], [1.18, 4.09, 11.33], [-0.35, 10.52, 12.14], [0.35, 2.2, 12.14], [-2.08, 6.69, 13.23], [2.08, 3.91, 13.23], [3.61, 4.81, 14.05], [1.26, 2.03, 14.05], [-0.28, 8.89, 14.43], [0.28, 0.57, 14.43], [1.95, 2.5, 15.77], [2.92, 5.27, 15.77], [0.28, 4.43, 17.11], [-0.28, 7.2, 17.11], [1.26, 2.97, 17.49], [-1.26, 5.74, 17.49], [-2.79, 6.63, 18.31], [2.79, 3.86, 18.31], [0.35, 2.8, 19.4], [-0.35, 5.58, 19.41], [-3.69, 6.47, 20.19], [-1.19, 9.24, 20.19], [2.17, 5.01, 20.61], [-2.16, 7.77, 20.61], [-0.52, 9.64, 21.97], [0.46, 1.39, 21.92], [-2.37, 5.72, 23.57], [2.35, 2.9, 23.84], [-1.05, 9.69, 23.76], [0.99, 1.47, 23.71], [-0.07, 8.27, 24.63], [0.03, 5.53, 24.6], [0.14, 10.67, 7.01], [-0.14, 2.35, 7.0], [1.08, 9.08, 7.8], [3.78, 6.31, 7.81], [2.33, 7.67, 7.79], [-2.33, 4.9, 7.79], [-0.51, 0.87, 9.6], [0.51, 9.19, 9.6], [-2.15, 2.78, 10.93], [-2.72, 5.55, 10.93], [3.68, 6.86, 11.33], [1.18, 9.64, 11.33], [-0.35, 4.97, 12.14], [0.35, 7.74, 12.14], [2.79, 6.69, 13.23], [-2.79, 3.91, 13.23], [-1.26, 4.81, 14.05], [1.26, 7.58, 14.05], [-0.28, 3.34, 14.43], [0.28, 6.12, 14.43], [1.95, 8.04, 15.77], [-1.95, 5.27, 15.77], [0.28, 9.97, 17.11], [-0.28, 1.66, 17.11], [1.26, 8.51, 17.49], [3.61, 5.74, 17.49], [2.08, 6.63, 18.31], [-2.08, 3.86, 18.31], [0.35, 8.35, 19.41], [4.52, 5.57, 19.41], [1.19, 6.47, 20.2], [-1.18, 3.7, 20.19], [-2.72, 5.0, 20.61], [2.71, 7.78, 20.61], [-0.48, 4.19, 21.91], [0.55, 6.88, 21.99], [2.51, 5.65, 23.88], [-2.54, 2.94, 23.67], [-1.13, 4.33, 23.67], [1.17, 7.0, 23.75], [-0.15, 2.76, 24.45], [-4.75, 5.5, 24.51], [-1.72, 3.8, 46.72], [-0.31, 5.63, 45.7], [-0.24, 0.78, 45.03], [-1.75, 6.83, 44.94], [1.18, 6.82, 45.06], [1.67, 2.44, 44.1], [-2.2, 2.51, 44.33], [1.21, 9.24, 43.49], [3.14, 3.68, 43.41], [-0.22, 4.16, 43.23], [-0.24, 10.44, 42.69], [2.78, 6.69, 41.64], [-3.26, 6.66, 41.6], [-0.26, 2.89, 40.58], [-0.26, 9.27, 40.07], [-1.71, 4.11, 39.83], [1.19, 4.09, 39.82], [-3.15, 5.34, 39.09], [2.63, 5.31, 39.06], [1.18, 6.54, 38.31], [-1.72, 6.56, 38.33], [-0.26, 1.38, 38.08], [-0.26, 7.76, 37.56], [2.77, 3.93, 36.5], [-3.28, 3.95, 36.52], [4.61, 5.67, 35.45], [-0.26, 6.5, 34.94], [3.16, 6.89, 34.71], [-3.67, 6.87, 34.69], [1.71, 8.12, 33.97], [-2.23, 8.09, 33.93], [1.18, 3.77, 33.18], [-1.72, 3.79, 33.2], [-0.26, 9.7, 32.95], [-0.26, 5.0, 32.43], [-2.12, 6.76, 31.37], [1.57, 6.77, 31.38], [-0.28, 8.49, 30.26], [-0.27, 3.82, 29.83], [3.16, 4.21, 29.55], [1.21, 9.69, 29.55], [1.72, 5.48, 28.83], [-2.22, 5.42, 28.89], [-3.66, 6.6, 28.13], [3.16, 6.72, 28.1], [-0.3, 7.04, 27.73], [-0.2, 2.34, 27.49], [1.47, 4.04, 26.48]], "largest_force_eV_per_A": 0.046}, "notes_on_the_results": {"warnings": ["The slab of Nb₂O₅ carries a field, by which its levels are put 0.23 eV lower at the interface than in its middle. The values are less sure for that.", "Alone, the slab of Nb₂O₅ has states deep in its gap, as a face that isn't fully reconstructed does. Its bare levels, the dipole and the work may therefore be far from a real surface's, and so may the line-up where the crystals hardly bond.", "RbAgO's bare levels, and so the dipole, are those of its partly filled plane, and may be far from a real surface's. So may the line-up, where the crystals hardly bond."]}, "run_times": ["structure search with the learned potential PET-MAD and D3 (132 atoms): 407 s on 16 vCPUs (AMD EPYC).", "r²SCAN+rVV10 potentials and edges of a bulk crystal in our DFT code, 2 runs (12 to 14 atoms): 6 to 8 s each on 16 vCPUs (AMD EPYC, Intel Xeon).", "HSE06 band edges of a bulk crystal in our DFT code, 2 runs (12 to 14 atoms): 18 to 19 s each on 16 vCPUs (AMD EPYC, Intel Xeon).", "r²SCAN+rVV10 relaxation of a slab in our DFT code, 3 runs (48 to 132 atoms): 74 to 458 s each on 16 vCPUs (Intel Xeon).", "r²SCAN+rVV10 single point of a slab in our DFT code, 3 runs (48 to 132 atoms): 47 to 562 s each on 16 vCPUs (Intel Xeon)."]}